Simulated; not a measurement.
{"formula": "TiV4S8", "space_group": "P6_3/mmc", "property": "magnetic ordering temperature, exchange couplings and magnons", "method": {"name": "r²SCAN linear response, with a classical Monte Carlo", "program": "The DFT code and UppASD 6.0.2"}, "notes": ["The spins are turned slightly, with all the electrons free to relax, and the energy is mapped on E = −Σ J e·e over pairs of unit vectors, so a positive J favours parallel spins.", "The response is on a k-mesh of 243 points, with 272 empty bands and a smearing of 0.1 eV.", "The model leaves out anisotropy, which can hold a collinear order against a small gain.", "The Curie–Weiss temperature is much rougher than an ordering temperature, and can have the wrong sign where couplings compete.", "A coupling's neighbours are the number of such pairs that an atom of its first site has, on average.", "An element's sites are numbered as they come in the structure.", "The remaining notes are on the crystal's structure and ground state.", "Without a U, r²SCAN can turn an insulating sulfide or selenide with moments into a metal, as r²SCAN did GaV₄S₈ in our tests, though most such metals had no gap in HSE06 either."], "caution": "Some of these results are doubtful; see the notes after them.", "values": {"curie_temperature_K": null, "mean_field_temperature_K": null, "curie_weiss_temperature_K": -324, "model_keeps_the_order": false, "magnon_bandwidth_meV": null, "mean_spins_within_spheres_μB": {"V1": 0.29, "V2": 0.58}, "chief_couplings": [{"pair": "V2–V2", "distance_Å": 3.08, "neighbours": 2, "spins": "67% opposed", "J_meV": {"from": -15.1, "to": -3.7}}, {"pair": "V2–V2", "distance_Å": 3.35, "neighbours": 2, "spins": "67% opposed", "J_meV": {"from": -25.0, "to": -9.7}}, {"pair": "V2–V2", "distance_Å": 5.57, "neighbours": 4, "spins": "67% opposed", "J_meV": {"from": -5.1, "to": 2.0}}, {"pair": "V2–V2", "distance_Å": 6.43, "neighbours": 6, "spins": "parallel", "J_meV": {"from": -3.4, "to": 5.9}}, {"pair": "V2–V2", "distance_Å": 6.84, "neighbours": 8, "spins": "33% opposed", "J_meV": {"from": -0.45, "to": -0.21}}, {"pair": "V1–V2", "distance_Å": 3.22, "neighbours": 6, "spins": "67% opposed", "J_meV": -10.2}, {"pair": "V1–V2", "distance_Å": 5.49, "neighbours": 3, "spins": "67% opposed", "J_meV": -2.5}, {"pair": "V1–V2", "distance_Å": 5.65, "neighbours": 3, "spins": "67% opposed", "J_meV": -2.4}]}, "structure": {"cell": {"a": 6.432, "c": 12.065}, "sites": [["Ti", "2a", 0, 0, 0], ["V", "2b", 0, 0, 0.25], ["V", "6h", 0.4929, 0.9858, 0.25], ["S", "4f", "1/3", "2/3", 0.1263], ["S", "12k", 0.1671, 0.3342, 0.6292]], "relaxed_in": "r²SCAN", "starting_structure": "a guess, made by putting other elements into another crystal's structure, and relaxing or resizing it with learned potentials"}, "ground_state": {"method": "r²SCAN", "program": "dft", "energy_above_hull_meV_per_atom": 76, "magnetic_order": "ferrimagnetic", "kind_of_order_is_decided_in_this_method": false}, "notes_on_the_results": {"notes": ["In this calculation it is a metal. The moment on Ti (0.37 μB) counts as induced, and not as a spin.", "All of one atom's couplings add up to: V1 +17.6, V2 +33.5 meV. In such a sum each counts as positive where it favours this order. The model fades them out between 7 and 14 Å, and each sum is of the faded ones, though the chief couplings are given whole. Pairs that the crystal's symmetry relates have different couplings in this order, which no Heisenberg model on a rigid lattice would give. One cause may be that the order strains the cell, so that the pairs' lengths differ from those listed by up to 0.03 Å. The couplings are therefore averaged, and then add up to: V1 +21.9, V2 +24.7 meV. In the model, parallel spins lie 57 meV per spin above this order, with the structure held.", "Cooled in UppASD, the model ends in a spiral or canted state, 2.6 meV per spin below this order. That gain is 17.5% of the cooled state's energy. In that state the V2–V2 pairs at 3.35 Å that are parallel in this order have a mean cosine of −0.45, and the V2–V2 pairs at 3.35 Å that are opposed in this order have a mean cosine of −0.44. That is for the averaged couplings. With those that were calculated, a small turn lowers this order's energy.", "In a classical Monte Carlo (UppASD) the cooled state orders at 29 K, against 120 K in mean field. Since that state isn't the collinear order that was calculated, neither of its temperatures is given as a value. Couplings from small turns may not hold so far from the calculated order, so they suggest only that turning some spins would lower it. Moments this small change their size as they turn, which the model leaves out, so the temperatures may be wrong by a factor of two or more. In a ferrimagnet the Curie–Weiss temperature describes only the susceptibility far above the transition, and says little about the transition itself.", "The remaining notes are on the crystal's structure and ground state.", "DFT often gives a metal weak moments that the real one lacks, so this one's may not be real.", "In its magnetic order, a distortion shifts atoms by up to 0.02 Å, which is averaged out in the structure that is given."]}, "run_times": {"this_property": ["r²SCAN single point (26 atoms, 50 k-points, spin-polarised, light settings): 23 s on 16 vCPUs (AMD EPYC).", "r²SCAN single point with exchange couplings (26 atoms, 243 k-points, spin-polarised): 2.5 h on 32 vCPUs (AMD EPYC).", "UppASD, classical Heisenberg Monte Carlo temperature scan with the model's ground state (7 spins and 658 couplings per cell, supercells of some thousands of spins): 46 s on 16 vCPUs (AMD EPYC).", "Together these used 79 vCPU-hours."]}}